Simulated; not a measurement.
{"formula": "Zr2Mn3Ge", "space_group": "P6_3/mmc", "property": "Bader charges", "method": {"name": "r²SCAN, with Bader's analysis of the density", "program": "our DFT code", "known_error": "In our tests on over 100 crystals, our DFT code's and VASP's mean charges of an element differed by 0.01 e in the median, and by about 0.3 e at most, in perchlorates, where our DFT code's match a calculation with all the electrons."}, "notes": ["A Bader charge is not an oxidation state: in a salt it's usually smaller, and in an alloy it also counts how the atoms share the space.", "Our own script averages the atoms' charges, and gives any maximum of the density on a bond between two like atoms of a non-metal or metalloid to those atoms.", "Electrons between the atoms, as in an electride, count as an atom's unless the density has a maximum there.", "The remaining notes are on the crystal's structure and ground state.", "r²SCAN can give a metal moments that are too large, or that the real one lacks, and can choose the wrong order.", "r²SCAN's large moments on Mn made several metals' volumes over 5% too large in our tests."], "caution": "The crystal's structure or ground state is in some doubt; see the notes after the results.", "structure": {"cell": {"a": 5.292, "c": 8.311}, "sites": [["Zr", "4f", "1/3", "2/3", 0.0552], ["Mn", "6h", 0.8291, 0.6582, 0.25], ["Ge", "2a", 0, 0, 0]], "relaxed_in": "r²SCAN", "starting_structure": "a guess, made by putting other elements into another crystal's structure, and relaxing or resizing it with learned potentials"}, "values": {"mean_charges_e": {"Zr": 1.17, "Mn": -0.35, "Ge": -1.29}, "mean_basin_volumes_Å3": {"Zr": 16.2, "Mn": 15.9, "Ge": 20.6}}, "ground_state": {"method": "r²SCAN", "program": "our DFT code", "energy_above_hull_meV_per_atom": 63, "magnetic_order": "antiferromagnetic"}, "notes_on_the_results": {"notes": ["The remaining notes are on the crystal's structure and ground state.", "In its magnetic order, a distortion strains the crystal by up to 0.4% and shifts atoms by up to 0.04 Å, which is averaged out in the structure that is given."]}, "run_times": {"this_property": ["Our DFT code, r²SCAN single point with Bader charges (24 atoms, 224 k-points, spin-polarised): 72 s on 16 vCPUs (AMD EPYC)."]}}